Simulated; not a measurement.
{"film": "amorphous Ga–Zn oxide (Ga:Zn = 1:2)", "defect": "one F in place of an O", "series": "F atoms in place of O in amorphous Ga–Zn oxide (Ga:Zn = 1:2), from site to site", "method": "Plane-wave PAW DFT in our DFT code, at the one k-point (¼, ¼, ¼) and at the film's own fixed lattice. r²SCAN found the structures, with the middle of a smooth cutoff at 330 eV in the searches and then at 540 eV. HSE06, DD-PBE0 and HISS are single points at those structures, at 510 eV. DD-PBE0 has 1/ε∞ = 0.302 of exact exchange, by the film's calculated ε∞, and HISS is a double range-separated hybrid. An even number of electrons was relaxed without spin, and then tested for a lower magnetic state in r²SCAN, but not in the hybrids. \"HSE06, relaxed\" is no single point, but has each structure converged again in HSE06. At each charge DFT relaxed starting structures about the site. Where a first round of those gave a form of the wanted sort, with an even number of electrons, a learned potential proposed more. The lowest form of that sort was taken, which needn't be the lowest in the cell. Where hops were searched, it then settled, step by step, into any lower minimum that it reaches with its charge kept, either over less than 0.2 eV or, if that minimum is no hop away, by a way no higher than its lowest hop. The film wasn't annealed about it. At +1 it's the ion F⁻ at the chosen O's site, or within 2.5 Å of it. At −1, r²SCAN searched for a form that traps two further electrons on metals, of which one lies within 4.2 Å of that site or of the ion. Where there is none, or the level (+1/−1) lies over the conduction edge, it's a shallow donor as far as this search shows, and any such trap is at most metastable. Its starts had the ion at or beside its site, so that form and level are for an ion that has had no time to diffuse away. Parting into a neutral vacancy and a distant ion is often lower, and is estimated apart, where both were calculated. That adds the vacancy's formation energy to that of the added ion that is its cell's lowest in r²SCAN, with no interaction or barrier. Charge 0 wasn't searched, since all three traps of one electron that we tested gave it to the band in a larger cell. A hop moves the defect by over 1.5 Å, or changes which anions are bonded to each other. It keeps its charge all the way, and in r²SCAN has a barrier back of at least 0.15 eV. Ways on which the charge leaves for a band weren't aimed at, and don't count. A move of under 2.5 Å counts only if the ion both loses a metal and gains one. Changing places with an O was hardly searched. A hop may only cross the void that it's in, and leaving that can take several times as much, so the lowest doesn't show how mobile it is. Its hops were aimed at places between the film's atoms. Most leave its own site vacant, though an O may move in. Those by way of a second vacancy, which may be far lower, weren't searched. A hop's barrier is r²SCAN's highest saddle over the start, with no zero-point energy or correction for images. Where it has several, those within 0.1 eV of that one were tested too, and some lower ones, as where its prefactor is large. Its rate adds the waiting time over any of them that lengthens the wait by a quarter or more in some method. An untested one may still be the slowest. A rate is along that one way, and counts no time in any minimum but the start. A hop's end may fall further. A single hop may be undone, so these aren't the activation energies of diffusion. Climbing-image nudged elastic bands (NEBs) ran towards the likeliest neighbouring minima. A saddle was sought at each hump, and any that converged was relaxed down both sides, until saddles, or NEBs with no hump, joined the two ends, or a few rounds had run. The lowest hops found are given, with each sort of end in turn. Rates are from harmonic transition-state theory with quantum modes and no thermal expansion, times Skodje and Truhlar's tunnelling factor for a parabolic barrier. A prefactor is one saddle's rate divided by exp(−barrier/kT), so it includes the zero-point energy, which the barrier leaves out. Every method's rate has r²SCAN's prefactor, in which any other mode within 15 cm⁻¹ of zero counts as 15. The modes are the whole cell's, at the lower cutoff. Structures and charges are r²SCAN's. A way that was still unjoined after a few rounds of NEBs was dropped, unless those put it under every joined hop, in which case more were run. In, Ga and Zn count as bonded to O, F or N within 2.65, 2.35 and 2.5 Å, and to Cl within 0.35 more. Two anions are bonded within 2.1 Å, or 2.3 with Cl. A metal's count of O leaves out an added O₂. Its bond to O is broken or made if it passes that length by 0.15 Å on both sides.", "film's_making": "The film is modelled by 7 cubic, periodic and stoichiometric cells of 156 atoms, with no surface and no hydrogen of their own. A learned potential cooled each from a melt, at 30 K/ps from 1,900 to 700 K, at no pressure. Most compositions were cooled more slowly, but those like this one then tend to crystallise. 1 more of this film's cells was dropped for beginning to crystallise. r²SCAN relaxed the cells to zero pressure, though a cube keeps a shear stress of about 1 GPa, and aged them: it put a vacancy (neutral, and +2) or a proton at each O, or a hydride beside each metal atom, relaxed, undid that and relaxed again, and kept any form that was over 0.04 eV lower with no O–O or metal–metal bond. A wider search can still find lower ones. A sputtered or ALD film isn't made so, and its structure may differ.", "known_errors": "At 14 sites of seven such defects in two compositions, r²SCAN's search was repeated with about twice the starts and paths. Two, of F and Cl in an O's place, found lower starts and hadn't ended. Of the others' 14 lowest barriers, eight stayed within 0.05 eV, and six fell, by 3 to 23%, so a lower hop is often missed. Converged again in cells four times as large, in r²SCAN at the lower cutoff, 13 barriers moved by 0.06 eV (root mean square; 4% of their mean), and one of them by about 20%. Another, which moves 26 atoms, didn't converge there. At the same structures, 94 r²SCAN barriers, none of them O₂'s, differed in VASP by 0.05 eV (root mean square; 4% of their mean), and the oxide ion's by 9%. Against the RPA at the same structures, 131 barriers of F, Cl, N₂ and the oxide ion differed by 8% in r²SCAN, 4% in HSE06, 5% in DD-PBE0 and 14% in HISS (root mean squares, over their mean of 1.3 eV). These defects' prefactors weren't tested, and nor was the harmonic approximation.", "lab_check": "We know of no measured barrier or rate that is surely this defect's, so these values are unchecked.", "cell": {"atoms": "Ga24 Zn48 O84", "side_Å": 12.56, "film's_density_g/cm³": 5.14}, "site": "cell 1, site 123 (GaZn3), an O that was chosen at random, apart from its cell's others", "charges": [{"charge": "+1", "start": {"it_is": "a fluoride ion", "its_anions": [{"atom": "F", "its_metals_(and_how_many_O_each_has)": "Ga at 1.99 Å (4 O), Zn at 2.06 Å (3 O), Zn at 2.18 Å (3 O)", "Bader_charge_e": -0.8}]}, "search": "18 relaxations at neighbouring places, 8 NEBs and 7 saddles, some of which may be the same", "hops": [{"hop": "F moves to another place", "its_move_Å": 3.36, "its_metals": {"kept": "none", "lost": "GaZn2", "gained": "Zn2"}, "from_its_site_at_the_start_and_the_end_Å": [0.1, 3.3], "an_O_ends_within_1_Å_of_where_it_was": false, "saddles_on_the_way": 2, "film's_change": {"furthest_move": "F by 3.36 Å", "move_over_0.5_Å": "1 F, 2 O and 1 Zn", "bonds_broken": "5 Zn–O", "bonds_made": "2 Zn–O"}, "saddle": {"its_unstable_mode_moves_most": "F", "its_anions": [{"atom": "F", "its_metals_(and_how_many_O_each_has)": "Zn at 1.97 Å (3 O)", "Bader_charge_e": -0.81}], "atoms_within_3.5_Å_of_the_moving_F_xyz": "F 0.00 0.00 0.00; Zn 0.15 1.83 0.71; Ga -2.00 -1.52 -0.44; O -1.89 -1.17 1.38; O 1.67 0.03 -2.16; Ga 2.63 0.45 -0.69; Zn 0.40 -1.36 -2.46; Zn 1.84 -0.55 2.14; O -0.59 1.42 2.45; O 2.16 2.02 0.18; O 2.85 -0.86 0.61; O -1.52 -1.39 -2.28; O -2.27 1.55 -1.52; Ga -1.96 0.22 2.62; Zn -0.64 -2.39 2.25; O 1.21 -2.86 -1.45", "imaginary_wavenumber_cm⁻¹": 114}, "end": {"it_is": "a fluoride ion", "its_anions": [{"atom": "F", "its_metals_(and_how_many_O_each_has)": "Zn at 1.99 Å (3 O), Zn at 2.01 Å (3 O)", "Bader_charge_e": -0.79}]}, "end_over_the_start_eV": {"r²SCAN": 0.99, "HSE06": 1.02, "DD-PBE0": 1.04, "HISS": 1.03, "HSE06, relaxed": 1.03}, "barrier_eV": {"r²SCAN": 1.36, "HSE06": 1.39, "DD-PBE0": 1.43, "HISS": 1.44, "HSE06, relaxed": 1.4}, "barrier's_range_across_methods": {"eV": 0.08, "percent_of_their_mean": 6}, "zero-point_change_eV": -0.02, "other_saddles_that_slow_it": [{"over_r²SCAN's_highest_eV": {"r²SCAN": -0.08, "HSE06": -0.07, "DD-PBE0": -0.05, "HISS": 0.0}, "imaginary_wavenumber_cm⁻¹": 95, "zero-point_change_eV": -0.04, "prefactor_THz": {"100 °C": 26.0, "250 °C": 24.0, "400 °C": 22.0}}], "rates": {"100 °C": {"prefactor_THz": 14.0, "log10_of_the_rate_per_second": {"r²SCAN": -5.2, "HSE06": -5.7, "DD-PBE0": -6.3, "HISS": -6.5, "HSE06, relaxed": -5.8}, "range_in_decades": 1.3}, "250 °C": {"prefactor_THz": 13.0, "log10_of_the_rate_per_second": {"r²SCAN": 0.0, "HSE06": -0.4, "DD-PBE0": -0.8, "HISS": -0.9, "HSE06, relaxed": -0.4}, "range_in_decades": 0.9}, "400 °C": {"prefactor_THz": 13.0, "log10_of_the_rate_per_second": {"r²SCAN": 2.9, "HSE06": 2.6, "DD-PBE0": 2.3, "HISS": 2.1, "HSE06, relaxed": 2.6}, "range_in_decades": 0.8}}, "notes": ["Its rates count the other saddle given too, while the barrier and the prefactor beside them are those of r²SCAN's highest alone. A height over it is from single points at both saddles, as the search left them, with spin tested only at a narrow gap. Relaxed HSE06 takes HSE06's."]}], "barriers_of_the_other_hops_that_were_found,_in_r²SCAN_at_the_lower_cutoff_eV": [1.68, 1.99, 2.39]}], "note_on_the_runs": "A run of rough relaxations has up to four, with the time of all and the steps of the longest.", "run_times": ["rough r²SCAN relaxations of a search, in our DFT code, 5 runs (156 atoms): 337 to 544 s each on 4 vCPUs (AMD EPYC).", "rough r²SCAN bands, with their saddles and descents, in our DFT code, 8 runs (156 atoms): 169 to 2,830 s each on 4 vCPUs (AMD EPYC, AMD EPYC 9755, Intel Xeon).", "r²SCAN saddle search and single point, in our DFT code (156 atoms): 235 s on 8 vCPUs (AMD EPYC 9755).", "single points in HSE06, DD-PBE0, HISS, with the search for lower states, in our DFT code, 2 runs (156 atoms): 44 to 48 s each on one H100.", "HSE06 saddle search and single point, in our DFT code (156 atoms): 23 s on one H100.", "r²SCAN relaxation and single point, in our DFT code (156 atoms): 206 s on 8 vCPUs (AMD EPYC 9755).", "HSE06 relaxation and single point, in our DFT code (156 atoms): 30 s on one H100.", "the whole cell's rough r²SCAN force constants, by finite differences, in our DFT code, 3 runs (156 atoms): 171 to 199 s each on one H100.", "single points in r²SCAN, HSE06, DD-PBE0, HISS, with the search for lower states, in our DFT code, 2 runs (156 atoms): 36 s each on one H100."]}